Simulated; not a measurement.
{"series": "Adsorption of the compounds MCl4 on bare α-quartz SiO₂(0001), closed by siloxane bridges", "what_changes": "the central atom M", "about": "These values are gathered from the members' own records, and the series may have further members that aren't given here. A pair of members is compared in the methods that have both. The methods disagree on it if two put it in opposite orders, each by more than any stated margin, and it's otherwise too close to tell if one is within that margin. Signs are counted likewise. A percentage is null where the mean size is within the margin. Agreement between methods doesn't show that they're right.", "quantities": [{"quantity": "adsorption energy, in eV", "methods_and_checks": ["Plane-wave PAW DFT, with one adsorbate in a periodic slab's cell. A learned potential proposed the poses, r²SCAN+rVV10 relaxed the best, and the other functionals took its lowest structure, which they relaxed again on metals and left as it was elsewhere, so another form may be lower in them. Each value is for the lowest structure found in which the adsorbate stays whole, counted from the clean slab and the free adsorbate, and is negative for binding. A member that reacted in every start, or in effect in its lowest structure, is missing. Reactions weren't searched for and no barrier was calculated, so a member with no remark on a lower product may be only metastable too. Members can also differ in their cell, as each one's coverage shows, and unlike surfaces in their slab's thickness and in how fully they're ended."], "members": [{"member": "SiCl4", "note": "0.7 per nm²; no bond to the surface; its class is unchecked against measurements", "r²SCAN+rVV10": -0.34, "rev-vdW-DF2": -0.3, "RPBE-D3": -0.36, "HSE06-D3": -0.46, "ωB97M-V": -0.38}, {"member": "ZrCl4", "note": "0.7 per nm²; no bond to the surface; its class is unchecked against measurements", "r²SCAN+rVV10": -0.4, "rev-vdW-DF2": -0.34, "RPBE-D3": -0.43, "HSE06-D3": -0.57, "ωB97M-V": -0.45}, {"member": "HfCl4", "note": "0.7 per nm²; no bond to the surface; its class is unchecked against measurements", "r²SCAN+rVV10": -0.39, "rev-vdW-DF2": -0.34, "RPBE-D3": -0.42, "HSE06-D3": -0.56, "ωB97M-V": -0.44}], "agreement": {"margin": 0.05, "all methods": {"on_each_member's_sign": {"agree": 3, "disagree": 0}, "on_each_pair's_order": {"agree": 0, "disagree": 0, "too_close_to_tell": 3}}, "rev-vdW-DF2 against r²SCAN+rVV10": {"on_each_member's_sign": {"agree": 3, "disagree": 0}, "on_each_pair's_order": {"agree": 0, "disagree": 0, "too_close_to_tell": 3}, "mean_difference": 0.05, "mean_absolute_difference_as_percent_of_the_mean_size": 13.3, "mean_absolute_difference_in_changes_between_members_as_percent_of_their_mean_size": null}, "RPBE-D3 against r²SCAN+rVV10": {"on_each_member's_sign": {"agree": 3, "disagree": 0}, "on_each_pair's_order": {"agree": 1, "disagree": 0, "too_close_to_tell": 2}, "mean_difference": -0.0267, "mean_absolute_difference_as_percent_of_the_mean_size": 7.1, "mean_absolute_difference_in_changes_between_members_as_percent_of_their_mean_size": null}, "HSE06-D3 against r²SCAN+rVV10": {"on_each_member's_sign": {"agree": 3, "disagree": 0}, "on_each_pair's_order": {"agree": 1, "disagree": 0, "too_close_to_tell": 2}, "mean_difference": -0.153, "mean_absolute_difference_as_percent_of_the_mean_size": 40.7, "mean_absolute_difference_in_changes_between_members_as_percent_of_their_mean_size": null}, "ωB97M-V against r²SCAN+rVV10": {"on_each_member's_sign": {"agree": 3, "disagree": 0}, "on_each_pair's_order": {"agree": 1, "disagree": 0, "too_close_to_tell": 2}, "mean_difference": -0.0467, "mean_absolute_difference_as_percent_of_the_mean_size": 12.4, "mean_absolute_difference_in_changes_between_members_as_percent_of_their_mean_size": null}}}]}